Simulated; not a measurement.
{"material": "Pnma Ca₂SiO₄(100) on P2₁/c Ba₃As₁₄(010)", "family": "junctions of semiconductors and insulators", "design": {"substrate": "Ba3As14", "film": "Ca2SiO4", "fit": 1}, "method": "One abrupt interface between two stoichiometric slabs in vacuum, at 0 K, with the film strained to the substrate. Indices are on the axes of each space group's standard setting. Each crystal was relaxed beforehand in r²SCAN+rVV10 in VASP. The learned potential PET-MAD ranked its faces and endings, and with D3 chose the arrangement, and but for magnetic metals and some other magnets set the film's thinning and inner displacements and each slab's far face, which DFT holds as they are. r²SCAN+rVV10 in our DFT code (PAW, 480 eV, dipole correction) relaxed up to 6 Å on each side of the interface, and the same atoms of each slab alone, for up to three pairs of endings. The values are those of the pair with the highest work of separation less the cost of its two cuts, which is the potential's less what the bare slabs gain in DFT. Band edges are those of the unstrained bulk crystals in HSE06, plus any spin–orbit shift from r²SCAN in VASP, lined up by the atoms' potentials in each slab's middle, and followed to the interface along any field there.", "check_against_measurements": {"summary": "The valence offsets were compared with published measurements on 103 pairs, whatever face was measured, and the conduction offsets on 40, many of them derived from measured gaps. They were 0.91 and 0.93 eV off (root mean square). Half of the valence offsets were within 0.38 eV, but 19 missed by over 1 eV, and the worst by 3.9 eV. Sorted afterwards, those with a face that is said to be made neutral by a partly filled plane, or with a warning of a field, did no better than predicting no change, and those with a gap of over 6 eV were about 1.2 eV off. The work and the dipole are unchecked. About a fifth of the library was added after this comparison: most of its magnets, ordered alloys and semimetals, every crystal of over 24 atoms, and those with Pr, Nd or a noble gas.", "properties": {"valence offset": {"bar": "missed, with a mean error in a change of 0.92 eV, against a bar of 0.35 and 1.76 for predicting no change", "least_change_taken_as_resolved": "0.95 eV"}, "conduction offset": {"bar": "missed, with a mean error in a change of 0.70 eV, against a bar of 0.35 and 1.42 for predicting no change", "least_change_taken_as_resolved": "0.95 eV"}}}, "warnings": ["Only those faces of Ba₃As₁₄ that have small cells were tried, so it may have one of lower energy.", "Only those faces of Ca₂SiO₄ that have small cells were tried, so it may have one of lower energy.", "Nothing tests how far the two crystals would react in time, or whether this interface could be grown. Other faces, endings or oxygen contents can give very different values."], "caution": "Some of these results are doubtful; see the notes after them.", "substrate": {"formula": "Ba3As14", "space_group": "P2_1/c", "lattice_lengths_A": [6.878, 13.681, 12.175], "face": "(010)", "cells_in_the_ending": 1, "outer_planes_before_relaxing": "As, As at 0.8 Å, As at 1.3 Å, BaAs at 1.8 Å (the cut goes through a plane of As₂, and leaves it partly filled, with As)", "on_the_relaxed_bare_face": "each element's outermost atom lies at a depth of 0.0 Å for As and 2.1 Å for Ba", "hse06_gap_eV": 1.76, "r2scan_rvv10_gap_without_spin_orbit_coupling_eV": 1.4, "spin_orbit_coupling_included": true, "bare_ionisation_energy_eV": 5.55, "bare_electron_affinity_eV": 3.79}, "film": {"formula": "Ca2SiO4", "space_group": "Pnma", "lattice_lengths_A": [11.174, 6.745, 5.072], "face": "(100)", "cells_in_the_ending": 1, "outer_planes_before_relaxing": "Ca, O₂ at 0.6 Å, SiO at 1.4 Å, O at 2.0 Å", "on_the_relaxed_bare_face": "each element's outermost atom lies at a depth of 0.0 Å for Ca, 0.3 Å for O and 1.0 Å for Si", "note": "The lattice lengths are the unstrained crystal's, and the bare levels the strained film's.", "hse06_gap_eV": 5.93, "r2scan_rvv10_gap_without_spin_orbit_coupling_eV": 4.7, "spin_orbit_coupling_included": false, "bare_ionisation_energy_eV": 5.67, "bare_electron_affinity_eV": -0.26}, "fit": "2 cells of Ca₂SiO₄(100) on 1 of Ba₃As₁₄(010), with [010] along [100], in 69.2 Å² and 180 atoms; the film is strained by +2.0% and −0.8% in the plane and −0.5% along its normal", "values": {"valence_offset_eV": -3.18, "conduction_offset_eV": 0.99, "work_of_separation_J_per_m2": 0.82, "shortest_distance_across_A": 2.63, "interface_dipole_eV": -3.06, "alignment": "straddling (type I), with the lower conduction edge in Ba₃As₁₄ and the higher valence edge in Ba₃As₁₄"}, "standard_errors": {}, "definitions": {"valence_offset_eV": "The film's valence edge less the substrate's.", "conduction_offset_eV": "The film's conduction edge less the substrate's.", "work_of_separation_J_per_m2": "The energy to part the interface into two relaxed slabs, with the film still strained.", "shortest_distance_across_A": "The shortest distance between an atom of the substrate and one of the film.", "interface_dipole_eV": "How far joining raises the film's levels against the substrate's, from where a common vacuum level puts them."}, "search": ["the learned potential PET-MAD, with D3's dispersion, relaxed 32 placings, and has a work of separation of 0.86 J/m² for this one", "Ba₃As₁₄ ends, before relaxing and in one cell of its face, in As, As at 0.8 Å, As at 1.3 Å, BaAs at 1.8 Å (the cut goes through a plane of As₂, and leaves it partly filled, with As)", "Ca₂SiO₄ ends, before relaxing and in one cell of its face, in Ca, O₂ at 0.6 Å, SiO at 1.4 Å, O at 2.0 Å"], "other_endings": [], "bonding": "shortest distance across 2.63 Å (O–Ba, the film's atom first); contacts within 1.17 times their covalent radii and 0.7 Å of both atoms' shortest: O–Ba 4.3 per nm² at 2.63–2.66 Å, Ca–As 5.8 per nm² at 2.99–3.43 Å, Si–Ba 1.4 per nm² at 3.27 Å", "structure": {"cell_A": [[6.878, 0.0, 0.0], [-0.032, 10.067, 0.0], [0.0, 0.0, 64.0]], "symbols": "As As As Ba As As As As Ba As As As As Ba As As As As As As Ba As As As As Ba As As As As Ba As As As As As As Ba As As As As Ba As As As As Ba As As As As As As Ba As As As As Ba As As As As Ba As As As Ca O O Si O O Ca Ca O O Si O O Ca Ca O O Si O O Ca Ca O O Si O O Ca Ca O O Si O O Ca Ca O O Si O O Ca Ca O O Si O O Ca Ca O O Si O O Ca Ca O O Si O O Ca Ca O O Si O O Ca Ca O O Si O O Ca Ca O O Si O O Ca Ca O O Si O O Ca Ca O O Si O O Ca Ca O O Si O O Ca Ca O O Si O O Ca", "substrate_atoms": 68, "positions_from_the_learned_potential_A": [[1.08, 8.62, 6.64], [2.75, 7.13, 7.59], [1.45, 5.11, 8.02], [1.79, 0.87, 8.8], [6.26, 8.39, 8.27], [6.52, 6.11, 9.19], [2.9, 8.13, 9.84], [6.08, 1.9, 10.54], [3.47, 5.04, 10.66], [0.6, 8.01, 10.49], [3.86, 1.78, 11.38], [0.4, 3.76, 11.66], [0.67, 1.39, 12.52], [4.74, 8.78, 12.7], [5.68, 4.77, 13.12], [4.28, 2.82, 13.55], [2.55, 6.35, 13.6], [6.0, 1.32, 14.37], [0.82, 7.85, 14.41], [2.22, 9.81, 14.85], [1.32, 3.75, 15.27], [4.09, 6.43, 15.45], [3.8, 8.79, 16.32], [0.43, 6.8, 16.59], [4.18, 3.16, 17.35], [0.0, 0.0, 17.4], [2.67, 6.9, 17.45], [6.42, 3.27, 18.22], [3.05, 1.28, 18.48], [2.75, 3.64, 19.36], [5.53, 6.32, 19.54], [4.63, 0.26, 19.96], [6.02, 2.22, 20.39], [0.84, 8.75, 20.44], [4.3, 3.71, 21.21], [2.57, 7.25, 21.25], [1.17, 5.29, 21.69], [2.1, 1.28, 22.11], [6.18, 8.67, 22.29], [6.47, 6.31, 23.16], [2.96, 8.3, 23.43], [6.12, 1.87, 24.19], [3.42, 5.03, 24.24], [0.73, 8.2, 24.29], [3.88, 1.77, 25.06], [0.37, 3.76, 25.32], [0.67, 1.39, 26.2], [4.74, 8.78, 26.38], [5.68, 4.77, 26.8], [4.28, 2.82, 27.23], [2.55, 6.35, 27.28], [6.0, 1.32, 28.05], [0.82, 7.85, 28.09], [2.22, 9.81, 28.53], [1.26, 3.81, 28.9], [4.07, 6.41, 29.14], [3.78, 8.76, 30.0], [0.42, 6.8, 30.26], [4.03, 2.93, 30.86], [6.82, 9.95, 31.05], [2.65, 6.86, 31.12], [6.29, 3.12, 31.58], [2.98, 1.25, 32.39], [2.78, 3.71, 32.82], [0.87, 4.78, 35.27], [4.76, 0.42, 33.77], [6.03, 2.47, 33.85], [4.37, 4.22, 34.54], [0.79, 9.42, 57.36], [2.84, 8.76, 57.04], [5.61, 8.76, 57.04], [4.22, 9.32, 56.35], [4.25, 0.84, 56.11], [0.81, 0.75, 55.74], [5.89, 7.17, 55.29], [2.57, 7.17, 55.29], [4.23, 8.6, 54.84], [0.78, 8.49, 54.39], [0.81, 0.04, 54.22], [2.12, 0.67, 53.48], [6.38, 0.67, 53.48], [4.22, 9.81, 52.93], [0.79, 7.3, 52.23], [2.91, 8.25, 51.62], [5.54, 8.26, 51.61], [4.22, 7.61, 50.87], [4.24, 0.95, 50.82], [0.8, 1.18, 50.24], [5.94, 9.76, 49.8], [2.5, 9.76, 49.8], [4.23, 8.27, 49.36], [0.79, 8.5, 48.78], [0.81, 1.84, 48.72], [2.13, 1.2, 47.98], [6.37, 1.19, 47.98], [4.24, 2.14, 47.36], [0.78, 9.69, 46.68], [2.9, 8.73, 46.06], [5.54, 8.75, 46.06], [4.22, 9.39, 45.32], [4.26, 0.94, 45.26], [0.81, 0.72, 44.68], [5.95, 7.24, 44.24], [2.51, 7.24, 44.24], [4.22, 8.73, 43.8], [0.77, 8.5, 43.22], [0.81, 0.06, 43.16], [2.13, 0.71, 42.42], [6.37, 0.69, 42.42], [4.22, 9.82, 41.81], [0.79, 7.31, 41.11], [2.91, 8.22, 40.49], [5.54, 8.23, 40.51], [4.23, 7.61, 39.74], [4.24, 0.94, 39.75], [0.82, 1.27, 39.14], [5.98, 9.8, 38.75], [2.46, 9.8, 38.72], [4.23, 8.33, 38.23], [0.78, 8.45, 38.07], [0.79, 1.83, 37.57], [2.15, 1.23, 36.92], [6.26, 1.25, 36.98], [4.2, 1.89, 36.44], [0.8, 4.39, 57.36], [2.86, 3.73, 57.04], [5.62, 3.73, 57.04], [4.24, 4.28, 56.35], [4.23, 5.88, 56.11], [0.79, 5.79, 55.74], [5.9, 2.13, 55.29], [2.59, 2.13, 55.29], [4.24, 3.57, 54.84], [0.8, 3.46, 54.39], [0.8, 5.07, 54.22], [2.1, 5.7, 53.48], [6.36, 5.7, 53.48], [4.24, 4.78, 52.93], [0.81, 2.27, 52.23], [2.92, 3.21, 51.62], [5.56, 3.23, 51.61], [4.24, 2.58, 50.87], [4.22, 5.99, 50.82], [0.79, 6.21, 50.24], [5.96, 4.72, 49.8], [2.52, 4.72, 49.8], [4.24, 3.24, 49.36], [0.81, 3.46, 48.78], [0.79, 6.87, 48.72], [2.11, 6.24, 47.98], [6.35, 6.22, 47.98], [4.23, 7.18, 47.36], [0.79, 4.66, 46.68], [2.92, 3.7, 46.06], [5.56, 3.72, 46.06], [4.24, 4.35, 45.32], [4.24, 5.98, 45.26], [0.8, 5.75, 44.68], [5.96, 2.21, 44.24], [2.53, 2.2, 44.24], [4.23, 3.69, 43.8], [0.79, 3.47, 43.22], [0.79, 5.09, 43.16], [2.11, 5.74, 42.42], [6.36, 5.73, 42.42], [4.24, 4.79, 41.81], [0.81, 2.27, 41.15], [2.93, 3.22, 40.54], [5.56, 3.22, 40.53], [4.24, 2.56, 39.8], [4.24, 5.99, 39.56], [0.8, 6.05, 39.19], [5.98, 4.63, 38.72], [2.5, 4.64, 38.73], [4.23, 3.21, 38.28], [0.81, 3.48, 37.54], [0.81, 6.88, 37.78], [2.15, 6.33, 36.96], [6.37, 6.31, 36.93], [4.27, 7.0, 36.51]], "relaxed_positions_A": [[1.08, 8.62, 6.64], [2.75, 7.13, 7.59], [1.45, 5.11, 8.02], [1.79, 0.87, 8.8], [6.26, 8.39, 8.27], [6.52, 6.11, 9.19], [2.9, 8.13, 9.84], [6.08, 1.9, 10.54], [3.47, 5.04, 10.66], [0.6, 8.01, 10.49], [3.86, 1.78, 11.38], [0.4, 3.76, 11.66], [0.67, 1.39, 12.52], [4.74, 8.78, 12.7], [5.68, 4.77, 13.12], [4.28, 2.82, 13.55], [2.55, 6.35, 13.6], [6.0, 1.32, 14.37], [0.82, 7.85, 14.41], [2.22, 9.81, 14.85], [1.32, 3.75, 15.27], [4.09, 6.43, 15.45], [3.8, 8.79, 16.32], [0.43, 6.8, 16.59], [4.18, 3.16, 17.35], [0.0, 0.0, 17.4], [2.67, 6.9, 17.45], [6.42, 3.27, 18.22], [3.05, 1.28, 18.48], [2.75, 3.64, 19.36], [5.53, 6.32, 19.54], [4.63, 0.26, 19.96], [6.02, 2.22, 20.39], [0.84, 8.75, 20.44], [4.3, 3.71, 21.21], [2.57, 7.25, 21.25], [1.17, 5.29, 21.69], [2.1, 1.28, 22.11], [6.18, 8.67, 22.29], [6.47, 6.31, 23.16], [2.96, 8.3, 23.43], [6.12, 1.87, 24.19], [3.42, 5.03, 24.24], [0.73, 8.2, 24.29], [3.88, 1.77, 25.06], [0.37, 3.76, 25.32], [0.67, 1.39, 26.2], [4.74, 8.78, 26.38], [5.68, 4.77, 26.8], [4.28, 2.82, 27.23], [2.55, 6.35, 27.28], [6.0, 1.32, 28.05], [0.82, 7.85, 28.09], [2.22, 9.81, 28.53], [1.32, 3.77, 28.88], [4.07, 6.41, 29.15], [3.74, 8.76, 30.04], [0.38, 6.77, 30.24], [4.08, 2.88, 30.9], [6.83, 9.94, 31.01], [2.6, 6.85, 31.14], [6.32, 3.16, 31.62], [3.03, 1.22, 32.46], [2.84, 3.66, 32.89], [0.85, 4.83, 35.25], [4.81, 0.4, 33.82], [6.14, 2.39, 33.86], [4.45, 4.21, 34.54], [0.77, 9.43, 57.35], [2.83, 8.77, 57.04], [5.59, 8.77, 57.04], [4.21, 9.32, 56.35], [4.24, 0.85, 56.11], [0.8, 0.76, 55.74], [5.87, 7.18, 55.29], [2.56, 7.18, 55.29], [4.21, 8.61, 54.84], [0.77, 8.5, 54.38], [0.8, 0.05, 54.22], [2.11, 0.68, 53.47], [6.37, 0.68, 53.47], [4.21, 9.82, 52.93], [0.78, 7.31, 52.23], [2.89, 8.26, 51.62], [5.53, 8.27, 51.61], [4.21, 7.62, 50.87], [4.22, 0.96, 50.81], [0.79, 1.19, 50.24], [5.93, 9.77, 49.8], [2.49, 9.77, 49.79], [4.21, 8.28, 49.35], [0.78, 8.51, 48.78], [0.79, 1.85, 48.72], [2.11, 1.21, 47.97], [6.35, 1.19, 47.98], [4.23, 2.15, 47.36], [0.76, 9.7, 46.67], [2.89, 8.74, 46.06], [5.53, 8.76, 46.06], [4.21, 9.4, 45.31], [4.25, 0.95, 45.26], [0.8, 0.73, 44.68], [5.93, 7.25, 44.24], [2.5, 7.25, 44.24], [4.2, 8.74, 43.8], [0.76, 8.51, 43.22], [0.8, 0.07, 43.16], [2.12, 0.72, 42.42], [6.36, 0.7, 42.41], [4.21, 9.83, 41.8], [0.77, 7.32, 41.1], [2.9, 8.23, 40.5], [5.52, 8.24, 40.51], [4.21, 7.62, 39.74], [4.23, 0.95, 39.75], [0.8, 1.27, 39.14], [5.96, 9.81, 38.74], [2.45, 9.81, 38.72], [4.22, 8.34, 38.22], [0.77, 8.46, 38.09], [0.77, 1.84, 37.57], [2.14, 1.23, 36.93], [6.24, 1.26, 37.0], [4.17, 1.91, 36.43], [0.79, 4.4, 57.35], [2.84, 3.73, 57.04], [5.61, 3.74, 57.04], [4.23, 4.29, 56.35], [4.22, 5.88, 56.11], [0.78, 5.8, 55.74], [5.89, 2.14, 55.29], [2.58, 2.14, 55.29], [4.23, 3.58, 54.84], [0.79, 3.47, 54.38], [0.78, 5.08, 54.22], [2.09, 5.71, 53.47], [6.35, 5.71, 53.47], [4.22, 4.79, 52.93], [0.8, 2.28, 52.23], [2.91, 3.22, 51.62], [5.55, 3.24, 51.61], [4.23, 2.58, 50.87], [4.21, 5.99, 50.81], [0.77, 6.22, 50.24], [5.94, 4.73, 49.8], [2.5, 4.73, 49.79], [4.23, 3.25, 49.35], [0.8, 3.47, 48.78], [0.78, 6.88, 48.72], [2.1, 6.24, 47.97], [6.34, 6.23, 47.98], [4.21, 7.18, 47.36], [0.78, 4.67, 46.67], [2.91, 3.71, 46.06], [5.54, 3.72, 46.06], [4.22, 4.36, 45.31], [4.23, 5.99, 45.26], [0.78, 5.76, 44.68], [5.95, 2.21, 44.24], [2.51, 2.21, 44.24], [4.22, 3.7, 43.8], [0.78, 3.48, 43.22], [0.78, 5.1, 43.16], [2.1, 5.75, 42.42], [6.34, 5.74, 42.41], [4.23, 4.8, 41.8], [0.79, 2.28, 41.14], [2.92, 3.23, 40.54], [5.55, 3.23, 40.53], [4.23, 2.57, 39.8], [4.22, 6.0, 39.58], [0.78, 6.04, 39.19], [5.96, 4.64, 38.7], [2.49, 4.64, 38.72], [4.21, 3.22, 38.28], [0.79, 3.49, 37.54], [0.79, 6.9, 37.78], [2.13, 6.35, 36.96], [6.35, 6.33, 36.94], [4.25, 7.02, 36.49]], "largest_force_eV_per_A": 0.073}, "notes_on_the_results": {"warnings": ["Ba₃As₁₄'s bare levels, and so the dipole, are those of its partly filled plane, and may be far from a real surface's. So may the line-up, where the crystals hardly bond.", "The joined cell has rearranged, moving an atom of Ba in Ba₃As₁₄ by 3.3 Å, and another search could end elsewhere."]}, "run_times": ["structure search with the learned potential PET-MAD and D3 (180 atoms): 534 s on 16 vCPUs (AMD EPYC).", "r²SCAN+rVV10 potentials and edges of a bulk crystal in our DFT code, 2 runs (28 to 34 atoms): 15 to 16 s each on 16 vCPUs (AMD EPYC).", "HSE06 band edges of a bulk crystal in our DFT code, 2 runs (28 to 34 atoms): 21 to 66 s each on 60 vCPUs (AMD EPYC, Intel Xeon).", "r²SCAN+rVV10 relaxation of a slab in our DFT code, 3 runs (68 to 180 atoms): 88 to 2,356 s each on 16 vCPUs (AMD EPYC, Intel Xeon).", "r²SCAN+rVV10 single point of a slab in our DFT code, 3 runs (68 to 180 atoms): 69 to 898 s each on 16 vCPUs (Intel Xeon)."]}